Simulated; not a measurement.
{"material": "Fm-3m Rh(110) on I-42d CuAlS₂(110)", "family": "metals on semiconductors and insulators", "design": {"substrate": "CuAlS2", "film": "Rh", "fit": 1}, "method": "One abrupt interface between two stoichiometric slabs in vacuum, at 0 K, with the film strained to the substrate. Indices are on the axes of each space group's standard setting. Each crystal was relaxed beforehand in r²SCAN+rVV10 in VASP. The learned potential PET-MAD ranked its faces and endings, and with D3 chose the arrangement, and but for magnetic metals and some other magnets set the film's thinning and inner displacements and each slab's far face, which DFT holds as they are. r²SCAN+rVV10 in our DFT code (PAW, 480 eV, dipole correction) relaxed up to 6 Å on each side of the interface, and the same atoms of each slab alone, for up to three pairs of endings. The values are those of the pair with the highest work of separation less the cost of its two cuts, which is the potential's less what the bare slabs gain in DFT. Band edges are those of the unstrained bulk crystals in HSE06, plus any spin–orbit shift from r²SCAN in VASP, lined up by the atoms' potentials in each slab's middle, and followed to the interface along any field there.", "check_against_measurements": {"summary": "The barriers were compared with published measurements on 249 pairs, whatever face was measured and with a pair's two barriers related by its measured gap, and were 0.45 eV off for electrons and 0.53 for holes (root mean square), with the largest misses on wide gaps. Their differences between two substrates under one metal beat predicting none, though for electrons only narrowly without the gaps of over 5 eV, but those between two metals on one substrate didn't: they were 0.44 eV off against 0.38, though 70% of those measured at 0.2 eV or more had the right sign. The works were compared with those of 62 pairs, mostly from liquid drops on ceramics or glass and then raised by 28% (the median by which the solid metals' calculated surface energies exceed their liquids' measured surface tensions), and were 0.76 J/m² too high on average, most of all on nitrides, SiC and diamond, and their differences were worse than predicting none (1.04 against 0.54 J/m²). The dipole is unchecked. Where two metals' barriers were calculated to differ by 0.65 eV or more, the measured difference was typically a third of that, so a ranking of metals is the calculation's, and may not hold in real contacts. The 25 electron barriers that were calculated at 0.6 eV or less, with 1.5 eV or more for holes, were 0.5 eV too low on average. About a fifth of the library was added after this comparison: most of its magnets, ordered alloys and semimetals, every crystal of over 24 atoms, and those with Pr, Nd or a noble gas. Eleven electron barriers with those metals, seven of them Cr's, were then 0.77 eV off, or 0.43 without Cr on BN, which was 2.2 eV too low. Three more were stopped unfinished.", "properties": {"electron barrier": {"bar": "missed, with an error in a change of substrate of 0.63 eV, against a bar of 0.40 and 1.31 for predicting no change", "least_change_taken_as_resolved": "0.65 eV"}, "hole barrier": {"bar": "missed, with an error in a change of substrate of 0.80 eV, against a bar of 0.40 and 1.71 for predicting no change", "least_change_taken_as_resolved": "0.8 eV"}}, "failed": {"a barrier's change between two metals on one substrate": "an error of 0.44 eV, against a bar of 0.40 and 0.38 for predicting no change", "work of separation": "an error in a change of 1.04 J/m², against a bar of 0.45 and 0.54 for predicting no change"}}, "known_limit": "Against measurements of liquid metals on crystals with a gap, this method's works of separation did worse than predicting no change. They are those of ideal, clean faces, and can be many times the measured ones, above all on diamond, SiC and nitrides. Our DFT code often warns that a k-mesh, which is shifted off Γ, lacks the crystal's symmetry. For 107 bulk crystals with that warning, the HSE06 gaps were within 0.1 eV of VASP's. Its effect on the slabs is untested.", "warnings": ["Nothing tests how far the two crystals would react in time, or whether this interface could be grown. Other faces, endings or oxygen contents can give very different values."], "caution": "Some of these results are doubtful; see the notes after them.", "substrate": {"formula": "CuAlS2", "space_group": "I-42d", "lattice_lengths_A": [5.277, 5.277, 10.446], "face": "(110)", "cells_in_the_ending": 1, "outer_planes_before_relaxing": "CuAlS₂, CuAlS₂ at 1.9 Å", "on_the_relaxed_bare_face": "each element's outermost atom lies at a depth of 0.0 Å for S, 0.9 Å for Cu and 0.9 Å for Al", "hse06_gap_eV": 3.14, "r2scan_rvv10_gap_without_spin_orbit_coupling_eV": 2.24, "spin_orbit_coupling_included": true, "bare_ionisation_energy_eV": 6.41, "bare_electron_affinity_eV": 3.28}, "film": {"formula": "Rh", "space_group": "Fm-3m", "lattice_lengths_A": [3.795, 3.795, 3.795], "face": "(110)", "cells_in_the_ending": 1, "outer_planes_before_relaxing": "Rh, Rh at 1.3 Å, Rh at 2.7 Å", "note": "The lattice lengths are the unstrained crystal's, and the bare levels the strained film's.", "bare_work_function_eV": 4.65}, "fit": "4 cells of Rh(110) on 1 of CuAlS₂(110), with [1-11] along [1-11], in 39.0 Å² and 76 atoms; the film is strained by −1.7% and −2.7% in the plane and +1.7% along its normal", "values": {"electron_barrier_eV": 1.74, "hole_barrier_eV": 1.4, "work_of_separation_J_per_m2": 2.49, "shortest_distance_across_A": 2.22, "interface_dipole_eV": -0.37}, "standard_errors": {}, "definitions": {"electron_barrier_eV": "The substrate's conduction edge less the Fermi level.", "hole_barrier_eV": "The Fermi level less the substrate's valence edge.", "work_of_separation_J_per_m2": "The energy to part the interface into two relaxed slabs, with the film still strained.", "shortest_distance_across_A": "The shortest distance between an atom of the substrate and one of the film.", "interface_dipole_eV": "How far joining raises the film's levels against the substrate's, from where a common vacuum level puts them."}, "search": ["the learned potential PET-MAD, with D3's dispersion, relaxed 32 placings, and has a work of separation of 2.33 J/m² for this one", "CuAlS₂ ends, before relaxing and in one cell of its face, in CuAlS₂, CuAlS₂ at 1.9 Å"], "other_endings": [], "bonding": "shortest distance across 2.22 Å (Rh–S, the film's atom first); contacts within 1.17 times their covalent radii and 0.7 Å of both atoms' shortest: Rh–S 10.3 per nm² at 2.22–2.28 Å, Rh–Al 12.8 per nm² at 2.52–2.59 Å, Rh–Cu 5.1 per nm² at 2.60–2.62 Å", "structure": {"cell_A": [[6.419, 0.0, 0.0], [-2.081, 6.073, 0.0], [0.0, 0.0, 43.2]], "symbols": "S Cu Al S S Cu Al S S Cu Al S S Cu Al S S Cu Al S S Cu Al S S Cu Al S S Cu Al S S Cu Al S S Cu Al S Rh Rh Rh Rh Rh Rh Rh Rh Rh Rh Rh Rh Rh Rh Rh Rh Rh Rh Rh Rh Rh Rh Rh Rh Rh Rh Rh Rh Rh Rh Rh Rh Rh Rh Rh Rh", "substrate_atoms": 40, "positions_from_the_learned_potential_A": [[-1.0, 5.33, 6.79], [2.86, 0.17, 7.7], [5.09, 3.42, 7.71], [3.22, 2.35, 7.16], [0.04, 2.18, 8.97], [-1.89, 5.83, 8.81], [2.13, 3.02, 8.99], [2.25, 5.28, 9.06], [3.21, 2.27, 10.86], [5.38, 3.02, 10.82], [3.23, 0.01, 10.86], [-0.98, 5.32, 10.89], [2.21, 5.33, 12.71], [2.17, 3.04, 12.73], [6.42, 0.0, 12.73], [0.01, 2.26, 12.75], [-1.03, 5.29, 14.57], [3.21, 0.0, 14.6], [5.38, 3.04, 14.6], [3.25, 2.3, 14.62], [0.04, 2.3, 16.44], [6.42, 0.0, 16.46], [2.17, 3.04, 16.46], [2.18, 5.29, 16.49], [3.22, 2.26, 18.3], [5.38, 3.04, 18.33], [3.21, 0.0, 18.33], [-1.0, 5.33, 18.35], [2.23, 5.3, 20.14], [2.18, 3.01, 20.22], [0.01, 0.02, 20.2], [0.02, 2.27, 20.19], [-1.04, 5.32, 22.05], [3.2, 0.02, 21.94], [5.33, 3.05, 21.99], [3.22, 2.3, 22.14], [0.05, 2.39, 23.8], [6.35, 0.1, 23.91], [3.14, 2.38, 24.45], [2.13, 5.39, 23.84], [1.03, 1.6, 36.41], [1.05, 3.88, 35.17], [5.32, 3.13, 33.79], [1.05, 3.88, 32.41], [1.03, 1.61, 31.1], [1.05, 3.88, 29.74], [1.01, 1.59, 28.34], [1.04, 3.89, 27.07], [1.07, 1.65, 25.7], [3.15, 0.08, 36.41], [3.17, 2.37, 35.17], [1.03, 1.61, 33.79], [3.17, 2.36, 32.41], [3.15, 0.09, 31.1], [3.17, 2.37, 29.76], [3.14, 0.08, 28.36], [3.18, 2.36, 27.09], [3.16, 0.13, 25.62], [5.32, 3.12, 36.41], [-1.08, 5.4, 35.17], [3.19, 4.64, 33.79], [-1.08, 5.4, 32.41], [5.32, 3.12, 31.1], [-1.08, 5.4, 29.72], [5.33, 3.14, 28.35], [-1.08, 5.4, 26.93], [5.29, 3.1, 25.62], [3.2, 4.64, 36.41], [5.3, 0.85, 35.17], [3.15, 0.09, 33.79], [5.3, 0.85, 32.41], [3.2, 4.64, 31.1], [5.3, 0.85, 29.74], [3.2, 4.66, 28.35], [5.28, 0.85, 27.03], [3.16, 4.57, 25.64]], "relaxed_positions_A": [[-1.0, 5.33, 6.79], [2.86, 0.17, 7.7], [5.09, 3.42, 7.71], [3.22, 2.35, 7.16], [0.04, 2.18, 8.97], [-1.89, 5.83, 8.81], [2.13, 3.02, 8.99], [2.25, 5.28, 9.06], [3.21, 2.27, 10.86], [5.38, 3.02, 10.82], [3.23, 0.01, 10.86], [-0.98, 5.32, 10.89], [2.21, 5.33, 12.71], [2.17, 3.04, 12.73], [6.42, 0.0, 12.73], [0.01, 2.26, 12.75], [-1.03, 5.29, 14.57], [3.21, 0.0, 14.6], [5.38, 3.04, 14.6], [3.25, 2.3, 14.62], [0.04, 2.3, 16.44], [6.42, 0.0, 16.46], [2.17, 3.04, 16.46], [2.18, 5.29, 16.49], [3.22, 2.26, 18.3], [5.38, 3.04, 18.33], [3.21, 0.0, 18.33], [-1.0, 5.33, 18.35], [2.24, 5.3, 20.13], [2.18, 3.01, 20.23], [0.01, 0.01, 20.2], [0.02, 2.27, 20.19], [-1.02, 5.32, 22.04], [3.23, 0.03, 21.94], [5.33, 3.05, 21.99], [3.22, 2.31, 22.16], [-0.01, 2.37, 23.83], [6.36, 0.08, 23.92], [3.13, 2.39, 24.49], [2.11, 5.42, 23.87], [1.01, 1.61, 36.45], [1.03, 3.89, 35.21], [5.31, 3.13, 33.83], [1.03, 3.89, 32.45], [1.01, 1.61, 31.14], [1.03, 3.89, 29.78], [1.01, 1.6, 28.38], [1.03, 3.9, 27.11], [1.04, 1.63, 25.72], [3.14, 0.09, 36.45], [3.16, 2.37, 35.21], [1.01, 1.61, 33.83], [3.16, 2.37, 32.45], [3.14, 0.09, 31.14], [3.16, 2.37, 29.8], [3.13, 0.09, 28.4], [3.17, 2.37, 27.09], [3.16, 0.11, 25.68], [5.31, 3.13, 36.45], [-1.09, 5.41, 35.21], [3.18, 4.65, 33.83], [-1.09, 5.41, 32.45], [5.31, 3.13, 31.14], [-1.09, 5.41, 29.76], [5.3, 3.14, 28.39], [-1.09, 5.4, 26.97], [5.31, 3.1, 25.69], [3.18, 4.64, 36.45], [5.28, 0.85, 35.21], [3.14, 0.09, 33.83], [5.28, 0.85, 32.45], [3.18, 4.65, 31.14], [5.28, 0.85, 29.78], [3.19, 4.65, 28.39], [5.28, 0.85, 27.1], [3.16, 4.61, 25.69]], "largest_force_eV_per_A": 0.016}, "notes_on_the_results": {"warnings": ["The joined cell has rearranged, moving an atom of Al in CuAlS₂ by 1.3 Å, and another search could end elsewhere.", "The crystals have begun to react or mix, and the values include that. These atoms have lost at least half of their shortest bonds to their own crystal, and are bonded to the other: 1 Al of CuAlS₂ (from S to Rh)."]}, "run_times": ["structure search with the learned potential PET-MAD and D3 (76 atoms): 115 s on 16 vCPUs (Intel Xeon).", "r²SCAN+rVV10 potentials and edges of a bulk crystal in our DFT code (8 atoms): 6 s on 16 vCPUs (AMD EPYC).", "HSE06 band edges of a bulk crystal in our DFT code (8 atoms): 15 s on 16 vCPUs (AMD EPYC).", "r²SCAN+rVV10 relaxation of a slab in our DFT code, 3 runs (36 to 76 atoms): 25 to 256 s each on 16 vCPUs (AMD EPYC).", "r²SCAN+rVV10 single point of a slab in our DFT code, 3 runs (36 to 76 atoms): 17 to 158 s each on 16 vCPUs (AMD EPYC)."]}